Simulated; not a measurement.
{"series": "Adsorption of SiH2I2 on metals with adsorbed O", "what_changes": "the metal, with its usual cover of O", "about": "These values are gathered from the members' own records, and the series may have further members that aren't given here. A pair of members is compared in the methods that have both. The methods disagree on it if two put it in opposite orders, each by more than any stated margin, and it's otherwise too close to tell if one is within that margin. Signs are counted likewise. A percentage is null where the mean size is within the margin. Agreement between methods doesn't show that they're right.", "quantities": [{"quantity": "adsorption energy, in eV", "methods_and_checks": ["Plane-wave PAW DFT, with one adsorbate in a periodic slab's cell. A learned potential proposed the poses, r²SCAN+rVV10 relaxed the best, and the other functionals took its lowest structure, which they relaxed again on metals and left as it was elsewhere, so another form may be lower in them. Each value is for the lowest structure found in which the adsorbate stays whole, counted from the clean slab and the free adsorbate, and is negative for binding. A member that reacted in every start, or in effect in its lowest structure, is missing. Reactions weren't searched for and no barrier was calculated, so a member with no remark on a lower product may be only metastable too. Members can also differ in their cell, as each one's coverage shows, and unlike surfaces in their slab's thickness and in how fully they're ended."], "members": [{"member": "Mo(110), with half a layer of O in threefold hollows (2×1)", "note": "0.9 per nm²; I bonded to the surface's Mo at 3.11 Å; the search also met a lower product of a reaction, at -3.15 eV in r²SCAN+rVV10; its class is unchecked against measurements", "r²SCAN+rVV10": -0.9, "rev-vdW-DF2": -0.78, "vdW-DF2": -0.6}, {"member": "Ru(0001), with a quarter layer of O in hcp hollows (2×2)", "note": "1.0 per nm²; I bonded to the surface's Ru at 2.68 Å; the search also met a lower product of a reaction, at -4.00 eV in r²SCAN+rVV10; its class is unchecked against measurements", "r²SCAN+rVV10": -1.38, "rev-vdW-DF2": -1.2}, {"member": "W(110), with half a layer of O in threefold hollows (2×1)", "note": "0.9 per nm²; I bonded to the surface's W at 3.14 Å; the search also met a lower product of a reaction, at -2.50 eV in r²SCAN+rVV10; its class is unchecked against measurements", "r²SCAN+rVV10": -0.81, "rev-vdW-DF2": -0.7, "vdW-DF2": -0.56}, {"member": "Ir(111), with a quarter layer of O in fcc hollows (2×2)", "note": "1.0 per nm²; I bonded to the surface's Ir at 2.65 Å; the search also met a lower product of a reaction, at -4.51 eV in r²SCAN+rVV10; its class is unchecked against measurements", "r²SCAN+rVV10": -1.39, "rev-vdW-DF2": -1.21}], "agreement": {"margin": 0.05, "all methods": {"on_each_member's_sign": {"agree": 4, "disagree": 0}, "on_each_pair's_order": {"agree": 4, "disagree": 0, "too_close_to_tell": 2}}, "rev-vdW-DF2 against r²SCAN+rVV10": {"on_each_member's_sign": {"agree": 4, "disagree": 0}, "on_each_pair's_order": {"agree": 5, "disagree": 0, "too_close_to_tell": 1}, "mean_difference": 0.147, "mean_absolute_difference_as_percent_of_the_mean_size": 13.2, "mean_absolute_difference_in_changes_between_members_as_percent_of_their_mean_size": 12.2}, "vdW-DF2 against r²SCAN+rVV10": {"on_each_member's_sign": {"agree": 2, "disagree": 0}, "on_each_pair's_order": {"agree": 0, "disagree": 0, "too_close_to_tell": 1}, "mean_difference": 0.275, "mean_absolute_difference_as_percent_of_the_mean_size": 32.2, "mean_absolute_difference_in_changes_between_members_as_percent_of_their_mean_size": 55.6}}}]}